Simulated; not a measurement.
{"material": "R-3m MgCN₂(01-12) on P6₃/mmc MoSe₂(0001)", "family": "junctions of semiconductors and insulators", "design": {"substrate": "MoSe2", "film": "MgCN2", "fit": 1}, "method": "One abrupt interface between two stoichiometric slabs in vacuum, at 0 K, with the film strained to the substrate. Indices are on the axes of each space group's standard setting. Each crystal was relaxed beforehand in r²SCAN+rVV10 in VASP. The learned potential PET-MAD ranked its faces and endings, and with D3 chose the arrangement, and but for magnetic metals and some other magnets set the film's thinning and inner displacements and each slab's far face, which DFT holds as they are. r²SCAN+rVV10 in our DFT code (PAW, 480 eV, dipole correction) relaxed up to 6 Å on each side of the interface, and the same atoms of each slab alone, for up to three pairs of endings. The values are those of the pair with the highest work of separation less the cost of its two cuts, which is the potential's less what the bare slabs gain in DFT. Band edges are those of the unstrained bulk crystals in HSE06, plus any spin–orbit shift from r²SCAN in VASP, lined up by the atoms' potentials in each slab's middle, and followed to the interface along any field there.", "check_against_measurements": {"summary": "The valence offsets were compared with published measurements on 103 pairs, whatever face was measured, and the conduction offsets on 40, many of them derived from measured gaps. They were 0.91 and 0.93 eV off (root mean square). Half of the valence offsets were within 0.38 eV, but 19 missed by over 1 eV, and the worst by 3.9 eV. Sorted afterwards, those with a face that is said to be made neutral by a partly filled plane, or with a warning of a field, did no better than predicting no change, and those with a gap of over 6 eV were about 1.2 eV off. The work and the dipole are unchecked. About a fifth of the library was added after this comparison: most of its magnets, ordered alloys and semimetals, every crystal of over 24 atoms, and those with Pr, Nd or a noble gas.", "properties": {"valence offset": {"bar": "missed, with a mean error in a change of 0.92 eV, against a bar of 0.35 and 1.76 for predicting no change", "least_change_taken_as_resolved": "0.95 eV"}, "conduction offset": {"bar": "missed, with a mean error in a change of 0.70 eV, against a bar of 0.35 and 1.42 for predicting no change", "least_change_taken_as_resolved": "0.95 eV"}}}, "known_limit": "Our DFT code often warns that a k-mesh, which is shifted off Γ, lacks the crystal's symmetry. For 107 bulk crystals with that warning, the HSE06 gaps were within 0.1 eV of VASP's. Its effect on the slabs is untested.", "warnings": ["Nothing tests how far the two crystals would react in time, or whether this interface could be grown. Other faces, endings or oxygen contents can give very different values."], "substrate": {"formula": "MoSe2", "space_group": "P6_3/mmc", "lattice_lengths_A": [3.31, 3.31, 13.126], "face": "(0001)", "cells_in_the_ending": 1, "outer_planes_before_relaxing": "Se, Mo at 1.7 Å", "on_the_relaxed_bare_face": "each element's outermost atom lies at a depth of 0.0 Å for Se and 1.7 Å for Mo", "hse06_gap_eV": 1.4, "r2scan_rvv10_gap_without_spin_orbit_coupling_eV": 1.0, "spin_orbit_coupling_included": true, "bare_ionisation_energy_eV": 5.4, "bare_electron_affinity_eV": 4.0}, "film": {"formula": "MgCN2", "space_group": "R-3m", "lattice_lengths_A": [3.243, 3.243, 14.116], "face": "(01-12)", "cells_in_the_ending": 1, "outer_planes_before_relaxing": "N, MgC at 0.5 Å, N at 0.9 Å, N at 2.6 Å", "on_the_relaxed_bare_face": "each element's outermost atom lies at a depth of 0.0 Å for N, 0.3 Å for C and 0.5 Å for Mg", "note": "The lattice lengths are the unstrained crystal's, and the bare levels the strained film's.", "hse06_gap_eV": 5.03, "r2scan_rvv10_gap_without_spin_orbit_coupling_eV": 4.21, "spin_orbit_coupling_included": false, "bare_ionisation_energy_eV": 6.17, "bare_electron_affinity_eV": 1.14}, "fit": "4 cells of MgCN₂(01-12) on 7 of MoSe₂(0001), with [2-1-10] along [11-20], in 66.4 Å² and 196 atoms; the film is strained by +5.0% and −3.7% in the plane and +0.8% along its normal", "values": {"valence_offset_eV": -0.79, "conduction_offset_eV": 2.84, "work_of_separation_J_per_m2": 0.34, "shortest_distance_across_A": 3.25, "interface_dipole_eV": -0.02, "alignment": "straddling (type I), with the lower conduction edge in MoSe₂ and the higher valence edge in MoSe₂"}, "standard_errors": {}, "definitions": {"valence_offset_eV": "The film's valence edge less the substrate's.", "conduction_offset_eV": "The film's conduction edge less the substrate's.", "work_of_separation_J_per_m2": "The energy to part the interface into two relaxed slabs, with the film still strained.", "shortest_distance_across_A": "The shortest distance between an atom of the substrate and one of the film.", "interface_dipole_eV": "How far joining raises the film's levels against the substrate's, from where a common vacuum level puts them."}, "search": ["the learned potential PET-MAD, with D3's dispersion, relaxed 32 placings, and has a work of separation of 0.33 J/m² for this one", "MoSe₂ ends, before relaxing and in one cell of its face, in Se, Mo at 1.7 Å", "MgCN₂ ends, before relaxing and in one cell of its face, in N, MgC at 0.5 Å, N at 0.9 Å, N at 2.6 Å"], "other_endings": [], "bonding": "shortest distance across 3.25 Å (N–Se, the film's atom first); contacts within 1.17 times their covalent radii and 0.7 Å of both atoms' shortest: none", "structure": {"cell_A": [[3.31, 0.0, 0.0], [-1.655, 20.066, 0.0], [0.0, 0.0, 56.0]], "symbols": "Se Mo Se Se Mo Se Se Mo Se Se Mo Se Se Mo Se Se Mo Se Se Mo Se Se Mo Se Se Mo Se Se Mo Se Se Mo Se Se Mo Se Se Mo Se Se Mo Se Se Mo Se Se Mo Se Se Mo Se Se Mo Se Se Mo Se Se Mo Se Se Mo Se Se Mo Se Se Mo Se Se Mo Se Se Mo Se Se Mo Se Se Mo Se Se Mo Se N Mg C N N Mg C N N Mg C N N Mg C N N Mg C N N Mg C N N Mg C N N Mg C N N Mg C N N Mg C N N Mg C N N Mg C N N Mg C N N Mg C N N Mg C N N Mg C N N Mg C N N Mg C N N Mg C N N Mg C N N Mg C N N Mg C N N Mg C N N Mg C N N Mg C N N Mg C N N Mg C N N Mg C N", "substrate_atoms": 84, "positions_from_the_learned_potential_A": [[1.66, 0.96, 6.8], [0.0, 1.91, 8.46], [1.66, 0.95, 10.11], [0.0, 1.91, 13.39], [1.66, 0.96, 15.05], [0.0, 1.91, 16.71], [1.66, 0.96, 19.95], [0.0, 1.91, 21.61], [1.66, 0.96, 23.27], [-0.01, 1.92, 26.56], [1.64, 0.95, 28.2], [-0.01, 1.9, 29.86], [0.0, 3.82, 6.8], [1.66, 4.78, 8.46], [0.0, 3.82, 10.11], [1.66, 4.78, 13.39], [0.0, 3.82, 15.05], [1.66, 4.78, 16.71], [0.0, 3.82, 19.95], [1.66, 4.78, 21.61], [0.0, 3.82, 23.27], [1.65, 4.78, 26.57], [-0.01, 3.83, 28.23], [1.65, 4.79, 29.87], [1.66, 6.69, 6.8], [0.0, 7.64, 8.46], [1.66, 6.69, 10.11], [0.0, 7.64, 13.39], [1.66, 6.69, 15.05], [0.0, 7.64, 16.71], [1.66, 6.69, 19.95], [0.0, 7.64, 21.61], [1.66, 6.69, 23.27], [-0.0, 7.65, 26.56], [1.65, 6.7, 28.21], [-0.0, 7.65, 29.86], [0.0, 9.55, 6.8], [1.66, 10.51, 8.46], [0.0, 9.55, 10.11], [1.66, 10.51, 13.39], [0.0, 9.56, 15.05], [1.66, 10.51, 16.71], [0.0, 9.56, 19.95], [1.66, 10.51, 21.61], [0.0, 9.56, 23.27], [1.66, 10.5, 26.55], [0.0, 9.56, 28.22], [1.66, 10.54, 29.85], [1.66, 12.42, 6.8], [0.0, 13.38, 8.46], [1.66, 12.42, 10.11], [0.0, 13.38, 13.39], [1.66, 12.42, 15.05], [0.0, 13.38, 16.71], [1.66, 12.42, 19.95], [0.0, 13.38, 21.61], [1.66, 12.42, 23.27], [-0.01, 13.38, 26.51], [1.65, 12.43, 28.17], [-0.02, 13.38, 29.82], [0.0, 15.29, 6.8], [1.66, 16.24, 8.46], [0.0, 15.29, 10.11], [1.66, 16.24, 13.39], [0.0, 15.29, 15.05], [1.66, 16.24, 16.71], [0.0, 15.29, 19.95], [1.66, 16.24, 21.61], [0.0, 15.29, 23.27], [1.65, 16.25, 26.52], [-0.01, 15.29, 28.17], [1.65, 16.24, 29.82], [1.66, 18.15, 6.8], [0.0, 19.11, 8.46], [1.66, 18.15, 10.11], [0.0, 19.11, 13.39], [1.66, 18.15, 15.05], [0.0, 19.11, 16.71], [1.66, 18.15, 19.95], [0.0, 19.11, 21.61], [1.66, 18.15, 23.27], [-0.02, 19.13, 26.53], [1.64, 18.16, 28.17], [-0.02, 19.09, 29.83], [2.66, 3.28, 49.2], [1.0, 2.0, 48.75], [2.86, 4.43, 48.85], [-0.25, 5.59, 48.47], [1.0, 2.25, 46.63], [2.66, 0.86, 46.25], [1.21, 3.36, 46.19], [1.42, 4.48, 45.75], [2.67, 1.3, 44.13], [1.4, 4.89, 43.6], [2.85, 2.38, 43.6], [-0.28, 3.46, 43.07], [1.34, 5.29, 41.5], [2.97, 3.86, 40.97], [1.11, 1.36, 40.97], [1.29, 2.44, 40.44], [2.91, 4.26, 38.87], [1.23, 2.83, 38.34], [-0.22, 5.34, 38.34], [2.86, 1.41, 37.81], [1.21, 3.24, 36.2], [2.88, 1.85, 35.71], [1.42, 4.36, 35.75], [1.63, 5.47, 35.3], [2.89, 2.14, 33.5], [1.63, 5.72, 33.19], [-0.22, 3.29, 33.11], [-0.02, 4.43, 32.73], [0.59, 18.33, 49.2], [-1.07, 17.05, 48.75], [0.79, 19.48, 48.85], [2.65, 0.57, 48.47], [-1.07, 17.3, 46.63], [0.59, 15.91, 46.25], [-0.86, 18.41, 46.19], [-0.64, 19.53, 45.75], [0.6, 16.35, 44.13], [-0.67, 19.94, 43.6], [0.78, 17.43, 43.6], [0.96, 18.51, 43.07], [0.93, 0.27, 41.5], [0.9, 18.91, 40.97], [-0.96, 16.4, 40.97], [-0.78, 17.48, 40.44], [0.84, 19.31, 38.87], [-0.84, 17.88, 38.34], [2.68, 0.33, 38.34], [0.79, 16.46, 37.81], [-0.86, 18.29, 36.19], [0.8, 16.9, 35.7], [-0.64, 19.41, 35.76], [1.23, 0.46, 35.33], [0.8, 17.19, 33.46], [1.24, 0.73, 33.22], [1.04, 18.36, 33.11], [1.27, 19.5, 32.79], [0.17, 13.32, 49.2], [1.83, 12.03, 48.75], [0.38, 14.46, 48.85], [0.58, 15.62, 48.47], [1.82, 12.28, 46.63], [0.17, 10.89, 46.25], [2.04, 13.39, 46.19], [-1.06, 14.51, 45.75], [0.19, 11.34, 44.13], [-1.08, 14.92, 43.6], [0.37, 12.42, 43.6], [0.55, 13.5, 43.07], [-1.14, 15.32, 41.5], [0.49, 13.89, 40.97], [1.94, 11.39, 40.97], [2.12, 12.47, 40.44], [0.43, 14.3, 38.87], [2.06, 12.87, 38.34], [0.61, 15.38, 38.34], [0.38, 11.44, 37.81], [2.03, 13.27, 36.18], [0.37, 11.87, 35.68], [-1.07, 14.39, 35.74], [-0.85, 15.51, 35.31], [0.36, 12.16, 33.44], [-0.85, 15.78, 33.2], [0.59, 13.33, 33.11], [0.82, 14.47, 32.79], [-0.24, 8.3, 49.2], [1.41, 7.01, 48.75], [-0.04, 9.44, 48.85], [0.17, 10.6, 48.47], [1.41, 7.26, 46.63], [-0.24, 5.88, 46.25], [1.62, 8.38, 46.19], [1.84, 9.5, 45.75], [-0.23, 6.32, 44.13], [1.81, 9.91, 43.6], [-0.05, 7.4, 43.6], [0.13, 8.48, 43.07], [1.76, 10.31, 41.5], [0.07, 8.88, 40.97], [1.52, 6.37, 40.97], [1.7, 7.45, 40.44], [0.02, 9.28, 38.87], [1.64, 7.85, 38.34], [0.2, 10.36, 38.34], [-0.04, 6.42, 37.81], [1.62, 8.26, 36.19], [-0.03, 6.86, 35.69], [1.82, 9.37, 35.74], [2.02, 10.49, 35.28], [-0.02, 7.14, 33.48], [2.0, 10.74, 33.16], [0.16, 8.3, 33.1], [0.34, 9.44, 32.73]], "relaxed_positions_A": [[1.66, 0.96, 6.8], [0.0, 1.91, 8.46], [1.66, 0.95, 10.11], [0.0, 1.91, 13.39], [1.66, 0.96, 15.05], [0.0, 1.91, 16.71], [1.66, 0.96, 19.95], [0.0, 1.91, 21.61], [1.66, 0.96, 23.27], [0.0, 1.91, 26.52], [1.66, 0.96, 28.18], [0.01, 1.92, 29.83], [0.0, 3.82, 6.8], [1.66, 4.78, 8.46], [0.0, 3.82, 10.11], [1.66, 4.78, 13.39], [0.0, 3.82, 15.05], [1.66, 4.78, 16.71], [0.0, 3.82, 19.95], [1.66, 4.78, 21.61], [0.0, 3.82, 23.27], [1.66, 4.78, 26.51], [0.01, 3.83, 28.17], [1.66, 4.79, 29.82], [1.66, 6.69, 6.8], [0.0, 7.64, 8.46], [1.66, 6.69, 10.11], [0.0, 7.64, 13.39], [1.66, 6.69, 15.05], [0.0, 7.64, 16.71], [1.66, 6.69, 19.95], [0.0, 7.64, 21.61], [1.66, 6.69, 23.27], [0.01, 7.65, 26.5], [1.66, 6.7, 28.16], [0.0, 7.65, 29.81], [0.0, 9.55, 6.8], [1.66, 10.51, 8.46], [0.0, 9.55, 10.11], [1.66, 10.51, 13.39], [0.0, 9.56, 15.05], [1.66, 10.51, 16.71], [0.0, 9.56, 19.95], [1.66, 10.51, 21.61], [0.0, 9.56, 23.27], [1.66, 10.51, 26.51], [0.01, 9.56, 28.17], [1.67, 10.53, 29.82], [1.66, 12.42, 6.8], [0.0, 13.38, 8.46], [1.66, 12.42, 10.11], [0.0, 13.38, 13.39], [1.66, 12.42, 15.05], [0.0, 13.38, 16.71], [1.66, 12.42, 19.95], [0.0, 13.38, 21.61], [1.66, 12.42, 23.27], [-0.0, 13.39, 26.5], [1.65, 12.43, 28.15], [-0.01, 13.37, 29.81], [0.0, 15.29, 6.8], [1.66, 16.24, 8.46], [0.0, 15.29, 10.11], [1.66, 16.24, 13.39], [0.0, 15.29, 15.05], [1.66, 16.24, 16.71], [0.0, 15.29, 19.95], [1.66, 16.24, 21.61], [0.0, 15.29, 23.27], [1.66, 16.24, 26.51], [0.01, 15.29, 28.17], [1.67, 16.25, 29.83], [1.66, 18.15, 6.8], [0.0, 19.11, 8.46], [1.66, 18.15, 10.11], [0.0, 19.11, 13.39], [1.66, 18.15, 15.05], [0.0, 19.11, 16.71], [1.66, 18.15, 19.95], [0.0, 19.11, 21.61], [1.66, 18.15, 23.27], [-0.0, 19.12, 26.51], [1.65, 18.16, 28.16], [-0.01, 19.1, 29.81], [2.65, 3.31, 49.21], [0.99, 2.02, 48.75], [2.85, 4.45, 48.86], [-0.25, 5.61, 48.48], [0.99, 2.27, 46.64], [2.65, 0.88, 46.26], [1.2, 3.38, 46.19], [1.42, 4.5, 45.75], [2.66, 1.32, 44.14], [1.39, 4.91, 43.6], [2.84, 2.41, 43.61], [-0.29, 3.49, 43.07], [1.34, 5.31, 41.51], [2.96, 3.88, 40.98], [1.1, 1.38, 40.98], [1.28, 2.46, 40.44], [2.91, 4.28, 38.88], [1.22, 2.85, 38.35], [-0.22, 5.36, 38.35], [2.85, 1.43, 37.81], [1.2, 3.24, 36.19], [2.87, 1.85, 35.71], [1.42, 4.36, 35.76], [1.64, 5.48, 35.32], [2.87, 2.12, 33.49], [1.64, 5.71, 33.21], [-0.22, 3.28, 33.12], [-0.01, 4.42, 32.77], [0.58, 18.35, 49.21], [-1.07, 17.07, 48.75], [0.78, 19.5, 48.86], [2.64, 0.59, 48.48], [-1.08, 17.32, 46.64], [0.58, 15.93, 46.26], [-0.86, 18.43, 46.19], [-0.65, 19.55, 45.75], [0.59, 16.37, 44.14], [-0.68, 19.96, 43.6], [0.77, 17.45, 43.61], [0.95, 18.53, 43.07], [0.92, 0.3, 41.51], [0.89, 18.93, 40.98], [-0.97, 16.43, 40.98], [-0.79, 17.51, 40.44], [0.84, 19.33, 38.88], [-0.85, 17.9, 38.35], [2.67, 0.35, 38.35], [0.78, 16.48, 37.81], [-0.88, 18.28, 36.19], [0.79, 16.9, 35.7], [-0.65, 19.41, 35.76], [1.23, 0.46, 35.33], [0.79, 17.19, 33.46], [1.24, 0.71, 33.22], [1.03, 18.35, 33.11], [1.27, 19.49, 32.78], [0.17, 13.34, 49.21], [1.82, 12.05, 48.75], [0.37, 14.48, 48.86], [0.58, 15.64, 48.48], [1.82, 12.3, 46.64], [0.17, 10.91, 46.26], [2.03, 13.42, 46.19], [-1.06, 14.53, 45.75], [0.18, 11.36, 44.14], [-1.09, 14.94, 43.6], [0.36, 12.44, 43.61], [0.54, 13.52, 43.07], [-1.15, 15.35, 41.51], [0.48, 13.92, 40.98], [1.93, 11.41, 40.98], [2.11, 12.49, 40.44], [0.42, 14.32, 38.88], [2.05, 12.89, 38.35], [0.6, 15.4, 38.35], [0.37, 11.46, 37.81], [2.02, 13.27, 36.18], [0.37, 11.88, 35.69], [-1.07, 14.4, 35.74], [-0.86, 15.52, 35.31], [0.37, 12.16, 33.44], [-0.86, 15.77, 33.19], [0.59, 13.33, 33.1], [0.81, 14.48, 32.77], [-0.25, 8.32, 49.21], [1.41, 7.03, 48.75], [-0.04, 9.46, 48.86], [0.16, 10.62, 48.48], [1.4, 7.29, 46.64], [-0.25, 5.9, 46.26], [1.62, 8.4, 46.19], [1.83, 9.52, 45.75], [-0.23, 6.34, 44.14], [1.81, 9.93, 43.6], [-0.05, 7.42, 43.61], [0.13, 8.5, 43.07], [1.75, 10.33, 41.51], [0.07, 8.9, 40.98], [1.52, 6.39, 40.98], [1.7, 7.47, 40.44], [0.01, 9.3, 38.88], [1.64, 7.87, 38.35], [0.19, 10.38, 38.35], [-0.04, 6.44, 37.81], [1.61, 8.26, 36.18], [-0.03, 6.86, 35.7], [1.82, 9.38, 35.74], [2.03, 10.5, 35.29], [-0.03, 7.12, 33.47], [2.02, 10.74, 33.17], [0.17, 8.29, 33.11], [0.36, 9.44, 32.76]], "largest_force_eV_per_A": 0.063}, "notes_on_the_results": {"warnings": ["In the slab of MgCN₂, the elements' potentials have shifted from the bulk's by amounts that differ by 0.25 eV, and their mean places its edges."]}, "run_times": ["structure search with the learned potential PET-MAD and D3 (196 atoms): 453 s on 16 vCPUs (AMD EPYC).", "r²SCAN+rVV10 potentials and edges of a bulk crystal in our DFT code, 2 runs (4 to 6 atoms): 4 to 5 s each on 16 vCPUs (AMD EPYC).", "HSE06 band edges of a bulk crystal in our DFT code, 2 runs (4 to 6 atoms): 6 to 9 s each on 16 vCPUs (AMD EPYC).", "r²SCAN+rVV10 relaxation of a slab in our DFT code, 3 runs (84 to 196 atoms): 109 to 1,286 s each on 16 vCPUs (AMD EPYC).", "r²SCAN+rVV10 single point of a slab in our DFT code, 3 runs (84 to 196 atoms): 56 to 393 s each on 16 vCPUs (AMD EPYC)."]}